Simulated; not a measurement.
{"material": "Fm-3m VH₂(111) on R-3 CrBr₃(0001)", "family": "metals on semiconductors and insulators", "design": {"substrate": "CrBr3", "film": "VH2", "fit": 1}, "method": "Our DFT code. r²SCAN+rVV10 with PAW at 480 eV and a dipole correction, on two stoichiometric slabs that meet at one interface, in vacuum. A metal's slab is about 12 Å thick, and another's about 18 to 22 Å, or less in the densest crystals. The learned potential PET-MAD, with D3, thins the strained film, relaxes each slab's far face, and searches the placings of a few stored endings. It moves a magnetic metal, and some other magnets, only as a whole, and those thin as a usual metal does. For up to three pairs of endings, DFT then relaxes up to 6 Å on each side of the interface, with the rest of the film rigid, and the same atoms of each slab alone. The values are those of the pair with the highest work of separation less the cost of its two cuts, which is the potential's less what the bare slabs gain in DFT. Band edges are the unstrained bulk crystals' in HSE06, plus spin–orbit shifts from r²SCAN in VASP where an element is as heavy as Cu (in a magnet, only with Se, Br, Te or I). They are lined up by the atoms' potentials in each slab's middle, and followed to the interface along any field there. Where a metal's carriers enter r²SCAN's own bands, they are read just behind the relaxed atoms. The crystals were relaxed once beforehand in VASP's r²SCAN+rVV10, and PET-MAD ranked their faces.", "check_against_measurements": {"summary": "The barriers were compared with published measurements on 249 pairs, whatever face was measured and with a pair's two barriers related by its measured gap, and were 0.45 eV off for electrons and 0.53 for holes (root mean square), with the largest misses on wide gaps. Their differences between two substrates under one metal beat predicting none, though for electrons only narrowly without the gaps of over 5 eV, but those between two metals on one substrate didn't: they were 0.44 eV off against 0.38, though 70% of those measured at 0.2 eV or more had the right sign. The works were compared with those of 62 pairs, mostly from liquid drops on ceramics or glass and then raised by 28% (the median by which the solid metals' calculated surface energies exceed their liquids' measured surface tensions), and were 0.76 J/m² too high on average, most of all on nitrides, SiC and diamond, and their differences were worse than predicting none (1.04 against 0.54 J/m²). The dipole is unchecked. Where two metals' barriers were calculated to differ by 0.65 eV or more, the measured difference was typically a third of that, so a ranking of metals is the calculation's, and may not hold in real contacts. The 25 electron barriers that were calculated at 0.6 eV or less, with 1.5 eV or more for holes, were 0.5 eV too low on average. About a fifth of the library was added after this comparison: most of its magnets, ordered alloys and semimetals, every crystal of over 24 atoms, and those with Pr, Nd or a noble gas. Eleven electron barriers with those metals, seven of them Cr's, were then 0.77 eV off, or 0.43 without Cr on BN, which was 2.2 eV too low. Three more were stopped unfinished.", "properties": {"electron barrier": {"bar": "missed, with an error in a change of substrate of 0.63 eV, against a bar of 0.40 and 1.31 for predicting no change", "least_change_taken_as_resolved": "0.65 eV"}, "hole barrier": {"bar": "missed, with an error in a change of substrate of 0.80 eV, against a bar of 0.40 and 1.71 for predicting no change", "least_change_taken_as_resolved": "0.8 eV"}}, "failed": {"a barrier's change between two metals on one substrate": "an error of 0.44 eV, against a bar of 0.40 and 0.38 for predicting no change", "work of separation": "an error in a change of 1.04 J/m², against a bar of 0.45 and 0.54 for predicting no change"}}, "known_limit": "Against measurements of liquid metals on crystals with a gap, this method's works of separation did worse than predicting no change. They are those of ideal, clean faces, and can be many times the measured ones, above all on diamond, SiC and nitrides. Our DFT code often warns that a k-mesh, which is shifted off Γ, lacks the crystal's symmetry. For 107 bulk crystals with that warning, the HSE06 gaps were within 0.1 eV of VASP's. Its effect on the slabs is untested.", "no_result": "The electrons did not reach self-consistency.", "run_times": ["structure search with the learned potential PET-MAD and D3 (228 atoms): 380 s on 16 vCPUs (Intel Xeon).", "r²SCAN+rVV10 potentials and edges of a bulk crystal in our DFT code (8 atoms): 20 s on 16 vCPUs (Intel Xeon).", "HSE06 band edges of a bulk crystal in our DFT code (8 atoms): 19 s on 16 vCPUs (AMD EPYC).", "r²SCAN+rVV10 relaxation of a slab in our DFT code (228 atoms): 4,791 s on 16 vCPUs (Intel Xeon).", "r²SCAN+rVV10 relaxation of a slab in our DFT code, 2 runs (72 to 156 atoms): 32 to 119 s each on 16 vCPUs (AMD EPYC, Intel Xeon).", "r²SCAN+rVV10 single point of a slab in our DFT code, 2 runs (72 to 156 atoms): 71 to 197 s each on 16 vCPUs (AMD EPYC, Intel Xeon)."]}